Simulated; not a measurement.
{"property": "local vibrational modes of a defect", "host": "monoclinic ZrO₂", "formula": "ZrO2", "defect": "Nb on a site of Zr paired with an interstitial H", "symbol": "Nb_Zr–H_i", "charge": "0", "space_group_of_the_host": "P2_1/c", "series": ["Local modes of an interstitial H paired with another defect, in monoclinic ZrO₂", "Local modes of Nb_Zr–H_i in monoclinic ZrO₂, by charge", "Local modes of Nb_Zr–H_i(0) across hosts"], "method": "Every value is calculated by DFT, and not measured, in the plane-wave PAW program VASP 6.6.1, and is in the meta-GGA r²SCAN unless it's under another method's name. The cell has 72 sites, on the lattice of r²SCAN in our DFT code, with one mean-value k-point, a cutoff of 500 eV and the PAW files H_GW, Nb_sv_GW, O_GW_new and Zr_sv_GW. Each run began with a rough one in PBEsol. The form and spin that it starts from were the lowest at this charge in HSE06, in a search of many sites, shapes and spins in our DFT code, on an earlier build, in which this charge is stable for some Fermi levels. That leaves out states whose carrier spreads into the host's bands. Such a search misses a lower form in about 4% of cases. r²SCAN relaxed that start, and moved the light atom (H#1) by ±0.02 Å along three axes. The other force constants began as the perfect supercell's in r²SCAN, with guessed springs for new bonds. Those that a local mode needs were then calculated, by further moves along it, until at least 95% of it lay along calculated moves. That analysis is by our own code. To compare methods, the screened hybrid HSE06 and the GGAs PBEsol and RPBE were each set to relax the defect in that cell, and to move it there along the highest of those modes, up to three (only the highest of a degenerate set), allowing for a small change in their shape. All keep that one lattice. Each method's own would change its values. There is no dispersion term, spin–orbit coupling, temperature or zero-point expansion of the lattice.", "lab_check": "For modes of H, r²SCAN passed a check against 43 measured lines, mostly stretches, in Si, Ge, III–V and II–VI compounds and oxides. Taking the anharmonic fundamental where one is given, it was 3.3% off on average and 12% at worst, and its changes between defects in one host were 15% off, with the right sign in all 61 that were over 3%. Ten of those stretches have only a harmonic value, which was 5% too high on average. With the same anharmonic shifts, HSE06 was about 4% off (mostly too high), PBEsol 6% (mostly too low) and RPBE 3%. Over both H and heavier atoms, 45 isotope shifts were 4.6% off. Most of the measured lines were read in abstracts, reviews and tables, and no mode in a gap of the host's bands was among them.", "known_error": "In 95 defects in oxides, nitrides and other crystals with wide gaps, a cell of about twice this size changed local modes by 0.5% on average and 2.6% at most, but for one that relaxed otherwise. A 2×2×2 k-mesh changed those of about 120 defects by 0.2% on average and 3% at most. Harder PAW files at 950 eV changed 115 defects' modes by 0.5% on average and 7% at most. Moving every atom changed three defects' by at most 0.2%. A mode near a band's edge can count as local in one cell and not in another, and one can be missed if it's weakly localised, above all in a gap, or if it lies mostly on a displaced neighbour. Under 1,000 cm⁻¹ HSE06's values, which come from its forces, are now and then rough. ", "definitions": "A local mode here lies outside the perfect crystal's phonon bands (over 1% above their top, or in a gap and 2.5% clear of them), and has at least 30% of its kinetic energy on the light atoms and their neighbours. The defect's other atoms may have modes of their own, which are given apart, and only where they were calculated and lie over 2% above the bands. The point group is that of the atoms within about 3 Å of the defect, to 0.05 Å. Modes that it makes degenerate are given as one, at their mean, since the cell's shape and its k-points can split them, and can lower the point group too. Wavenumbers are harmonic unless they're called anharmonic, and are for each element's commonest isotope. Whether a mode shows in infrared absorption or Raman scattering isn't calculated. A light atom's force constants and own wavenumbers are with every other atom held, along its three principal axes, and aren't lines of a spectrum. Its quartiles are those of the wavenumbers among which its kinetic energy along that axis is shared once all atoms move. Inside the host's bands these are rough, since they rest mostly on the perfect crystal's force constants, and are no sharp lines. A small v is a vacancy.", "structure_in_r²SCAN": {"shape": "One Nb lies on a 7-fold site of Zr, with 1 H at 1.71 Å and 7 O at 1.96 to 2.31 Å. One H lies between the sites, with 1 Nb at 1.71 Å, 6 O at 2.12 to 2.44 Å and 1 Zr at 2.44 Å. Those two atoms are 1.71 Å apart.", "point_group": "C1", "atoms_Å": {"H#1": "0.000 0.000 0.000", "Nb#2": "0.743 -0.081 -1.543", "O#3": "1.544 1.426 -0.269", "O#4": "-0.254 -1.792 -1.107", "Zr#5": "0.364 -2.216 0.959"}, "largest_force_left_eV/Å": 0.006}, "electrons_in_r²SCAN": {"net_spin_μB": 0, "least_gap_within_one_spin_at_the_k_point_eV": 2.81, "energies_of_other_net_spins_above_it_unrelaxed_eV": {"2 μB": 2.6}}, "top_of_the_host's_phonon_bands_in_r²SCAN": "806 cm⁻¹, from the force constants of a perfect cell of 144 sites. Those lack the long-range field of the longest longitudinal optical waves, which may lie higher, or in a gap. Without that field a gap among the optical bands can also close, and a mode in it then isn't listed.", "local_modes": [{"r²SCAN_wavenumber_cm⁻¹": 1903, "degeneracy": 1, "lies": "136% above the host's phonon bands", "motion": "It mainly stretches Nb#2–H#1.", "shares_of_its_kinetic_energy": {"H#1": 0.99}, "moves_for_a_longest_of_1": {"H#1": "-0.48 0.05 0.87"}, "changes_of_bonds_with_those_moves": {"H#1–Nb#2": 1.01, "H#1–O#3": 0.43, "H#1–O#4": 0.44, "H#1–Zr#5": -0.22}, "isotopes_in_r²SCAN": [{"change": "D in place of H at H#1", "wavenumber_cm⁻¹": 1356, "shift_cm⁻¹": -546.8, "ratio_of_H's_to_D's": 1.403}], "by_method_cm⁻¹": {"r²SCAN": 1903, "HSE06": 1968, "PBEsol": 1773, "RPBE": 1824}, "methods'_range_as_%_of_their_mean": 10.5}, {"r²SCAN_wavenumber_cm⁻¹": 1215, "degeneracy": 1, "lies": "51% above the host's phonon bands", "shares_of_its_kinetic_energy": {"H#1": 0.95, "O#4": 0.03}, "moves_for_a_longest_of_1": {"H#1": "0.41 0.89 0.17"}, "changes_of_bonds_with_those_moves": {"H#1–O#3": -0.91, "H#1–O#4": 0.94, "H#1–Zr#5": 0.68}, "isotopes_in_r²SCAN": [{"change": "D in place of H at H#1", "wavenumber_cm⁻¹": 885, "shift_cm⁻¹": -330.7, "ratio_of_H's_to_D's": 1.374}], "by_method_cm⁻¹": {"r²SCAN": 1215, "HSE06": 1217, "PBEsol": 1156, "RPBE": 1174}, "methods'_range_as_%_of_their_mean": 5.1}, {"r²SCAN_wavenumber_cm⁻¹": 986, "degeneracy": 1, "lies": "22% above the host's phonon bands", "shares_of_its_kinetic_energy": {"H#1": 0.91}, "moves_for_a_longest_of_1": {"H#1": "-0.78 0.44 -0.44"}, "changes_of_bonds_with_those_moves": {"H#1–O#3": 0.23, "H#1–Zr#5": 0.69}, "isotopes_in_r²SCAN": [{"change": "D in place of H at H#1", "no_value": "It then mixes with other modes, or no longer counts as local."}], "by_method_cm⁻¹": {"r²SCAN": 986, "HSE06": 992, "PBEsol": 926, "RPBE": 960}, "methods'_range_as_%_of_their_mean": 6.8}], "light_atoms_in_r²SCAN": [{"atom": "H#1", "neighbours_Å": {"Nb#2": 1.715, "O#3": 2.119, "O#4": 2.121, "Zr#5": 2.442}, "principal_axes": [{"axis": "-0.48 0.06 0.87", "force_constant_eV/Å²": 13.2, "own_wavenumber_cm⁻¹": 1889, "quartiles_cm⁻¹": [1900, 1900, 1900]}, {"axis": "0.42 0.89 0.18", "force_constant_eV/Å²": 5.26, "own_wavenumber_cm⁻¹": 1191, "quartiles_cm⁻¹": [1220, 1220, 1220]}, {"axis": "-0.77 0.45 -0.45", "force_constant_eV/Å²": 3.33, "own_wavenumber_cm⁻¹": 948, "quartiles_cm⁻¹": [990, 990, 990]}], "harmonic_zero_point_energy_saved_by_D_meV": 72}], "bonds_by_method_Å": {"H#1–Nb#2": {"r²SCAN": 1.715, "HSE06": 1.695, "PBEsol": 1.746, "RPBE": 1.734}}, "host_crystal": {"primitive_cell_Å": ["5.1534 0.0000 -0.0098", "0.0000 5.2249 0.0000", "-0.8617 0.0000 5.2606"], "supercell_matrices": {"72 sites": [[-1, 1, 1], [-1, -1, 1], [1, 0, 2]]}}, "run_times": ["r²SCAN relaxation, force constants and local modes, in VASP, in the small cell (73 atoms): 2,449 s on 16 vCPUs (AMD EPYC).", "HSE06 relaxation and displacements, in VASP, in the small cell (73 atoms): 4,253 s on 32 vCPUs (AMD EPYC).", "PBEsol relaxation and displacements, in VASP, in the small cell (73 atoms): 514 s on 16 vCPUs (AMD EPYC).", "RPBE relaxation and displacements, in VASP, in the small cell (73 atoms): 513 s on 16 vCPUs (AMD EPYC).", "r²SCAN single point at another spin, in VASP, in the small cell (73 atoms): 252 s on 16 vCPUs (Intel Xeon)."]}